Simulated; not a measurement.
{"film": "amorphous In–Ga oxide (In:Ga = 1:5)", "defect": "one added O", "method": "Plane-wave PAW DFT in our DFT code, at the one k-point (¼, ¼, ¼) and at the film's own fixed lattice. r²SCAN found the structures, with the middle of a smooth cutoff at 330 eV in the searches and then at 540 eV. HSE06, DD-PBE0 and HISS are single points at those structures, at 510 eV. DD-PBE0 has 1/ε∞ = 0.298 of exact exchange, by the film's calculated ε∞, and HISS is a double range-separated hybrid. An even number of electrons was relaxed without spin, and then tested for a lower magnetic state in r²SCAN, but in the hybrids only at a peroxide's saddles with a narrow gap. \"HSE06, relaxed\" is no single point, but has each structure converged again in HSE06. At each charge DFT relaxed starting structures about the site. Where a first round of those gave a form of the wanted sort, with an even number of electrons, a learned potential proposed more. The lowest form of that sort was taken, which needn't be the lowest in the cell. Where hops were searched, it then settled, step by step, into any lower minimum that it reaches with its charge kept, either over less than 0.2 eV or, if that minimum is no hop away, by a way no higher than its lowest hop. The film wasn't annealed about it. At −2 the added O is an oxide ion like the rest, and is taken to be the one that is left over when all O are matched to the perfect film's sites by the least movement. At 0 two O are bonded, as a peroxide. The first starts lay within about 3.5 Å of the chosen O, and were followed wherever they relaxed to. The charge −1, which has one hole within 4.2 Å of the added O, was searched from their forms. A single hole counts as trapped if two atoms have at least 0.45 of its spin in r²SCAN, by Hirshfeld's moments. r²SCAN tends to spread a hole, and to distort the film too little about it. It may find none where a hybrid would, and the hybrids' single points may bind one too weakly. That, or a missed form, would make the correlation energy U too low. So a hole was also relaxed in HSE06 directly, with the metals pushed back from one O near the defect, and the spin set there. It began from r²SCAN's lowest minimum, or from the form with no hole, and r²SCAN's starts may include its result. In \"HSE06, relaxed\", levels and comparisons between sites take the lower of the two forms, unless that hole went over 4.2 Å away. Where it's over 0.1 eV the lower, those comparisons leave out the other methods' values that involve this charge, as a film's means always do. They leave out those values in every method where HSE06's hole didn't stay at the defect, and r²SCAN's lies over 0.2 eV above one that spread or went elsewhere. A hop moves the defect by over 1.5 Å, or changes which anions are bonded to each other. It keeps its charge all the way, and in r²SCAN has a barrier back of at least 0.15 eV. Ways on which the charge leaves for a band weren't aimed at, and don't count. An oxide ion often moves by pushing on the next, so any O within 3 Å of it may make that move. But where the spare's own place moves no more than 1.5 Å, it's called a rearrangement, and isn't ranked among the ion's hops. A peroxide's paths were searched without spin, so a lower one on which its two holes part would be missed. A hop's barrier is r²SCAN's highest saddle over the start, with no zero-point energy or correction for images. Where it has several, those within 0.1 eV of that one were tested too, and some lower ones, as where its prefactor is large. So was every saddle at which a peroxide's bond is over 1.6 Å long, or shared with a third O, as the hybrids raise those. Its rate adds the waiting time over any of them that lengthens the wait by a quarter or more in some method. An untested one may still be the slowest. A rate is along that one way, and counts no time in any minimum but the start. A hop's end may fall further. A single hop may be undone, so these aren't the activation energies of diffusion. Rates are from harmonic transition-state theory with quantum modes and no thermal expansion, times Skodje and Truhlar's tunnelling factor for a parabolic barrier. A prefactor is one saddle's rate divided by exp(−barrier/kT), so it includes the zero-point energy, which the barrier leaves out. Every method's rate has r²SCAN's prefactor, in which any other mode within 15 cm⁻¹ of zero counts as 15. A hop is a site's lowest of its sort in r²SCAN, even where the defect would sooner ionise. A site has no value where none of that sort was converged, and may have none where its search suggests a lower one, so those that have one needn't be typical. Nor has it one in a method in which the hop is shallow, with a filled level at its start or a counted saddle over the conduction edge or within 0.3 eV of it. Of a site's hops that end with the same sort of bonds among anions, only the lowest counts, and none does where a lower way was left unjoined. Two sites that lead to one form and hop count once. Each quantity is over the sites that have it in all the methods shown, if there are at least four, and a method that lacks over a fifth of its sites isn't shown. Any groups are by the metals about the defect's anion at the start.", "film's_making": "The film is modelled by 8 cubic, periodic and stoichiometric cells of 180 atoms, with no surface and no hydrogen of their own. A learned potential cooled each from a melt, at 10 K/ps from 1,900 to 700 K, at no pressure. r²SCAN relaxed the cells to zero pressure, though a cube keeps a shear stress of about 1 GPa, and aged them: it put a vacancy (neutral, and +2) or a proton at each O, or a hydride beside each metal atom, relaxed, undid that and relaxed again, and kept any form that was over 0.04 eV lower with no O–O or metal–metal bond. A wider search can still find lower ones. A sputtered or ALD film isn't made so, and its structure may differ.", "known_errors": {"hops": "At 14 sites of seven such defects in two compositions, r²SCAN's search was repeated with about twice the starts and paths. Two, of F and Cl in an O's place, found lower starts and hadn't ended. Of the others' 14 lowest barriers, eight stayed within 0.05 eV, and six fell, by 3 to 23%, so a lower hop is often missed. Converged again in cells four times as large, in r²SCAN at the lower cutoff, 13 barriers moved by 0.06 eV (root mean square; 4% of their mean), and one of them by about 20%. Another, which moves 26 atoms, didn't converge there. At the same structures, 94 r²SCAN barriers, none of them O₂'s, differed in VASP by 0.05 eV (root mean square; 4% of their mean), and the oxide ion's by 9%. Against the RPA at the same structures, 131 barriers of F, Cl, N₂ and the oxide ion differed by 8% in r²SCAN, 4% in HSE06, 5% in DD-PBE0 and 14% in HISS (root mean squares, over their mean of 1.3 eV). But 31 of a peroxide were on average 5% under the RPA's in r²SCAN, and 28% over it in HSE06, 33% in DD-PBE0 and 55% in HISS. These defects' prefactors weren't tested, and nor was the harmonic approximation."}, "lab_check": {"hops": "We know of no measured barrier or rate that is surely this defect's, so these values are unchecked."}, "density_g/cm³": 5.5, "sites": "16 in 8 cells, each an O that was chosen at random, apart from its cell's others", "sites_at_which_a_hop_was_found,_by_charge": {"−2": 16, "0": 16}, "the barrier of the lowest hop found at charge −2 (the spare oxide ion moves on), in eV": {"sites": 13, "mean": {"r²SCAN": 0.81, "HSE06": 0.85, "DD-PBE0": 0.88, "HISS": 0.94, "HSE06, relaxed": 0.85}, "standard_deviation": {"r²SCAN": 0.25, "HSE06": 0.3, "DD-PBE0": 0.33, "HISS": 0.42, "HSE06, relaxed": 0.3}, "least": {"r²SCAN": 0.51}, "most": {"r²SCAN": 1.39, "HSE06": 1.53, "DD-PBE0": 1.62, "HISS": 1.83, "HSE06, relaxed": 1.54}}, "log10 of the rate per second of the lowest hop found at charge −2 (the spare oxide ion moves on), at 100 °C": {"sites": 13, "mean": {"r²SCAN": 2.4, "HSE06": 1.9, "DD-PBE0": 1.5, "HISS": 0.5, "HSE06, relaxed": 1.9}, "standard_deviation": {"r²SCAN": 3.3, "HSE06": 3.7, "DD-PBE0": 4.1, "HISS": 4.9, "HSE06, relaxed": 3.7}}, "log10 of the rate per second of the lowest hop found at charge −2 (the spare oxide ion moves on), at 250 °C": {"sites": 13, "mean": {"r²SCAN": 5.5, "HSE06": 5.1, "DD-PBE0": 4.9, "HISS": 4.2, "HSE06, relaxed": 5.2}, "standard_deviation": {"r²SCAN": 2.4, "HSE06": 2.6, "DD-PBE0": 2.9, "HISS": 3.5, "HSE06, relaxed": 2.6}}, "log10 of the rate per second of the lowest hop found at charge −2 (the spare oxide ion moves on), at 400 °C": {"sites": 13, "mean": {"r²SCAN": 7.2, "HSE06": 6.9, "DD-PBE0": 6.7, "HISS": 6.2, "HSE06, relaxed": 6.9}, "standard_deviation": {"r²SCAN": 1.8, "HSE06": 2.0, "DD-PBE0": 2.2, "HISS": 2.7, "HSE06, relaxed": 2.0}}, "the barrier of the lowest hop found at charge 0 (the O–O bond passes to another pair of O), in eV": {"sites": 14, "mean": {"r²SCAN": 1.04, "HSE06": 1.43, "DD-PBE0": 1.54, "HISS": 1.77, "HSE06, relaxed": 1.43}, "standard_deviation": {"r²SCAN": 0.14, "HSE06": 0.18, "DD-PBE0": 0.2, "HISS": 0.25, "HSE06, relaxed": 0.17}, "least": {"r²SCAN": 0.84, "HSE06": 1.12, "DD-PBE0": 1.16, "HISS": 1.25, "HSE06, relaxed": 1.12}, "most": {"r²SCAN": 1.39, "HSE06": 1.83, "DD-PBE0": 1.96, "HISS": 2.23, "HSE06, relaxed": 1.82}, "note": "At 14 of them, in some method and with electrons at the conduction edge, the defect may sooner change its charge."}, "log10 of the rate per second of the lowest hop found at charge 0 (the O–O bond passes to another pair of O), at 100 °C": {"sites": 14, "mean": {"r²SCAN": -0.5, "HSE06": -5.7, "DD-PBE0": -7.2, "HISS": -10.3, "HSE06, relaxed": -5.7}, "standard_deviation": {"r²SCAN": 1.9, "HSE06": 2.4, "DD-PBE0": 2.6, "HISS": 3.2, "HSE06, relaxed": 2.3}}, "log10 of the rate per second of the lowest hop found at charge 0 (the O–O bond passes to another pair of O), at 250 °C": {"sites": 14, "mean": {"r²SCAN": 3.4, "HSE06": -0.3, "DD-PBE0": -1.3, "HISS": -3.5, "HSE06, relaxed": -0.3}, "standard_deviation": {"r²SCAN": 1.3, "HSE06": 1.7, "DD-PBE0": 1.9, "HISS": 2.3, "HSE06, relaxed": 1.6}}, "log10 of the rate per second of the lowest hop found at charge 0 (the O–O bond passes to another pair of O), at 400 °C": {"sites": 14, "mean": {"r²SCAN": 5.6, "HSE06": 2.7, "DD-PBE0": 1.9, "HISS": 0.2, "HSE06, relaxed": 2.8}, "standard_deviation": {"r²SCAN": 1.1, "HSE06": 1.3, "DD-PBE0": 1.5, "HISS": 1.8, "HSE06, relaxed": 1.3}}}